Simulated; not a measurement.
{"series": "Single impacts of Ar at 25 eV on hydroxylated α-Al₂O₃(0001), with 15.3 bridging OH per nm², along the normal", "what_changes": "the aim", "about": "These values are gathered from the members' own records, and the series may have further members that aren't given here. A pair of members is compared in the methods that have both. The methods disagree on it if two put it in opposite orders, each by more than any stated margin, and it's otherwise too close to tell if one is within that margin. Signs are counted likewise. A percentage is null where the mean size is within the margin. Agreement between methods doesn't show that they're right.", "quantities": [{"quantity": "the share of its energy that the projectile takes away, in %", "methods_and_checks": ["Each value is from one trajectory of a neutral atom into a slab at rest, by Born–Oppenheimer dynamics in VASP in the functional that is named. It hasn't been checked against measurements. The periodic cells are small, which can change what leaves and the damage. Such cells were tested against much larger ones with Ar, on a learned potential. Where either cell lost an atom off its top, both lost as many in about 70%. The counts of broken bonds differed by 28% of their mean. Bonds are judged by distance."], "members": [{"member": "a point 0.1 Å from the highest Al atom", "note": "In r²SCAN: The Ar is reflected, and keeps 5.27 eV (21.1% of its energy). Nothing else leaves within 205 fs. No bond is left broken or new. Its own record lists a doubt.", "r²SCAN": 21.1}, {"member": "point 1 of an evenly scattered sequence", "note": "In r²SCAN: The Ar is reflected, and keeps 4.54 eV (18.1% of its energy). Nothing else leaves within 294 fs. No bond is left broken or new. Its own record lists a doubt.", "r²SCAN": 18.1}]}, {"quantity": "the projectile's greatest depth beneath the host's highest atom, in Å", "methods_and_checks": ["Each value is from one trajectory of a neutral atom into a slab at rest, by Born–Oppenheimer dynamics in VASP in the functional that is named. It hasn't been checked against measurements."], "members": [{"member": "a point 0.1 Å from the highest Al atom", "note": "Its own record lists a doubt.", "r²SCAN": -0.47}, {"member": "point 1 of an evenly scattered sequence", "note": "Its own record lists a doubt.", "r²SCAN": 0.8}]}, {"quantity": "the greatest kinetic energy of any of the slab's atoms, in eV", "methods_and_checks": ["Each value is from one trajectory of a neutral atom into a slab at rest, by Born–Oppenheimer dynamics in VASP in the functional that is named. It hasn't been checked against measurements."], "members": [{"member": "a point 0.1 Å from the highest Al atom", "note": "Its own record lists a doubt.", "r²SCAN": 4.56}, {"member": "point 1 of an evenly scattered sequence", "note": "Its own record lists a doubt.", "r²SCAN": 4.69}]}, {"quantity": "the potential energy at the step with the greatest force on the projectile, in eV", "methods_and_checks": ["Single points in VASP on structures from one r²SCAN trajectory for each member, counted from the slab at rest and the projectile far away. All the methods share those structures, and what an impact leaves is partly chance, so their agreement doesn't make a jump between members a trend. No such energy has been checked against a measurement."], "members": [{"member": "a point 0.1 Å from the highest Al atom", "note": "Its own record lists a doubt.", "r²SCAN": 14.31, "r²SCAN+rVV10": 14.1, "PBEsol": 13.66, "RPBE": 15.37, "HSE06": 14.3}, {"member": "point 1 of an evenly scattered sequence", "note": "Its own record lists a doubt.", "r²SCAN": 7.36, "r²SCAN+rVV10": 7.18, "PBEsol": 6.88, "RPBE": 8.02}], "agreement": {"margin": 0.2, "all methods": {"on_each_member's_sign": {"agree": 2, "disagree": 0}, "on_each_pair's_order": {"agree": 1, "disagree": 0}}, "r²SCAN+rVV10 against r²SCAN": {"on_each_member's_sign": {"agree": 2, "disagree": 0}, "on_each_pair's_order": {"agree": 1, "disagree": 0}, "mean_difference": -0.195, "mean_absolute_difference_as_percent_of_the_mean_size": 1.8, "mean_absolute_difference_in_changes_between_members_as_percent_of_their_mean_size": 0.4}, "PBEsol against r²SCAN": {"on_each_member's_sign": {"agree": 2, "disagree": 0}, "on_each_pair's_order": {"agree": 1, "disagree": 0}, "mean_difference": -0.565, "mean_absolute_difference_as_percent_of_the_mean_size": 5.2, "mean_absolute_difference_in_changes_between_members_as_percent_of_their_mean_size": 2.4}, "RPBE against r²SCAN": {"on_each_member's_sign": {"agree": 2, "disagree": 0}, "on_each_pair's_order": {"agree": 1, "disagree": 0}, "mean_difference": 0.86, "mean_absolute_difference_as_percent_of_the_mean_size": 7.9, "mean_absolute_difference_in_changes_between_members_as_percent_of_their_mean_size": 5.8}}}]}